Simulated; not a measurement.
{"material": "F-43m NbFeSb(100) on Pm-3m SrTiO₃(100)", "family": "junctions of semiconductors and insulators", "design": {"substrate": "SrTiO3", "film": "NbFeSb", "fit": 1}, "method": "One abrupt interface between two stoichiometric slabs in vacuum, at 0 K, with the film strained to the substrate. Indices are on the axes of each space group's standard setting. Each crystal was relaxed beforehand in r²SCAN+rVV10 in VASP. The learned potential PET-MAD ranked its faces and endings, and with D3 chose the arrangement, and but for magnetic metals and some other magnets set the film's thinning and inner displacements and each slab's far face, which DFT holds as they are. r²SCAN+rVV10 in our DFT code (PAW, 480 eV, dipole correction) relaxed up to 6 Å on each side of the interface, and the same atoms of each slab alone, for up to three pairs of endings. The values are those of the pair with the highest work of separation less the cost of its two cuts, which is the potential's less what the bare slabs gain in DFT. Band edges are those of the unstrained bulk crystals in HSE06, plus any spin–orbit shift from r²SCAN in VASP, lined up by the atoms' potentials in each slab's middle, and followed to the interface along any field there.", "check_against_measurements": {"summary": "The valence offsets were compared with published measurements on 103 pairs, whatever face was measured, and the conduction offsets on 40, many of them derived from measured gaps. They were 0.91 and 0.93 eV off (root mean square). Half of the valence offsets were within 0.38 eV, but 19 missed by over 1 eV, and the worst by 3.9 eV. Sorted afterwards, those with a face that is said to be made neutral by a partly filled plane, or with a warning of a field, did no better than predicting no change, and those with a gap of over 6 eV were about 1.2 eV off. The work and the dipole are unchecked. About a fifth of the library was added after this comparison: most of its magnets, ordered alloys and semimetals, every crystal of over 24 atoms, and those with Pr, Nd or a noble gas.", "properties": {"valence offset": {"bar": "missed, with a mean error in a change of 0.92 eV, against a bar of 0.35 and 1.76 for predicting no change", "least_change_taken_as_resolved": "0.95 eV"}, "conduction offset": {"bar": "missed, with a mean error in a change of 0.70 eV, against a bar of 0.35 and 1.42 for predicting no change", "least_change_taken_as_resolved": "0.95 eV"}}}, "known_limit": "Our DFT code often warns that a k-mesh, which is shifted off Γ, lacks the crystal's symmetry. For 107 bulk crystals with that warning, the HSE06 gaps were within 0.1 eV of VASP's. Its effect on the slabs is untested.", "warnings": ["Nothing tests how far the two crystals would react in time, or whether this interface could be grown. Other faces, endings or oxygen contents can give very different values."], "caution": "Some of these results are doubtful; see the notes after them.", "substrate": {"formula": "SrTiO3", "space_group": "Pm-3m", "lattice_lengths_A": [3.902, 3.902, 3.902], "face": "(100)", "cells_in_the_ending": 1, "outer_planes_before_relaxing": "TiO₂, SrO at 2.0 Å", "on_the_relaxed_bare_face": "each element's outermost atom lies at a depth of 0.0 Å for O, 0.1 Å for Ti and 1.8 Å for Sr", "hse06_gap_eV": 3.34, "r2scan_rvv10_gap_without_spin_orbit_coupling_eV": 2.27, "spin_orbit_coupling_included": true, "bare_ionisation_energy_eV": 7.17, "bare_electron_affinity_eV": 3.83}, "film": {"formula": "NbFeSb", "space_group": "F-43m", "lattice_lengths_A": [5.91, 5.91, 5.91], "face": "(100)", "cells_in_the_ending": 2, "outer_planes_before_relaxing": "Fe, Nb₂Sb₂ at 1.5 Å, Fe₂ at 3.0 Å", "on_the_relaxed_bare_face": "each element's outermost atom lies at a depth of 0.0 Å for Fe, 0.9 Å for Sb and 1.1 Å for Nb", "note": "The lattice lengths are the unstrained crystal's, and the bare levels the strained film's.", "hse06_gap_eV": 1.26, "r2scan_rvv10_gap_without_spin_orbit_coupling_eV": 0.75, "spin_orbit_coupling_included": true, "bare_ionisation_energy_eV": 4.65, "bare_electron_affinity_eV": 3.4}, "fit": "4 cells of NbFeSb(100) on 5 of SrTiO₃(100), with [01-1] along [012], in 76.1 Å² and 221 atoms; the film is strained by +4.4% and +4.4% in the plane and −1.9% along its normal", "values": {"valence_offset_eV": 2.47, "conduction_offset_eV": 0.39, "work_of_separation_J_per_m2": 2.03, "shortest_distance_across_A": 1.81, "interface_dipole_eV": -0.04, "alignment": "staggered (type II), with the lower conduction edge in SrTiO₃ and the higher valence edge in NbFeSb"}, "standard_errors": {}, "definitions": {"valence_offset_eV": "The film's valence edge less the substrate's.", "conduction_offset_eV": "The film's conduction edge less the substrate's.", "work_of_separation_J_per_m2": "The energy to part the interface into two relaxed slabs, with the film still strained.", "shortest_distance_across_A": "The shortest distance between an atom of the substrate and one of the film.", "interface_dipole_eV": "How far joining raises the film's levels against the substrate's, from where a common vacuum level puts them."}, "search": ["the learned potential PET-MAD, with D3's dispersion, relaxed 32 placings of 2 pairs of endings, and has a work of separation of 1.98 J/m² for this one", "SrTiO₃ ends, before relaxing and in one cell of its face, in TiO₂, SrO at 2.0 Å", "NbFeSb(100) is made neutral by a partly filled outer plane, and ends, before relaxing and in 2 cells of its face, in Fe, Nb₂Sb₂ at 1.5 Å, Fe₂ at 3.0 Å"], "other_endings": ["in the same DFT with SrTiO₃ ending in SrO, TiO₂ at 2.0 Å, which ranks 0.96 J/m² behind: valence offset +2.07 eV, conduction offset −0.01 eV, dipole +2.13 eV and work of separation 1.07 J/m², with a bare ionisation energy of 4.59 eV for SrTiO₃ and Fe–O nearest across (its joined cell's furthest atom, of Fe, moved 0.44 Å; less sure, for next to no gap in the joined cell and states deep in a bare slab's gap)"], "bonding": "shortest distance across 1.81 Å (Fe–O, the film's atom first); contacts within 1.17 times their covalent radii and 0.7 Å of both atoms' shortest: Fe–O 2.6 per nm² at 1.81–1.82 Å, Nb–O 5.3 per nm² at 2.13–2.15 Å, Sb–Ti 5.3 per nm² at 2.93–3.38 Å", "structure": {"cell_A": [[3.902, 7.804, 0.0], [-7.804, 3.902, 0.0], [0.0, 0.0, 56.0]], "symbols": "Sr O Ti O O Sr O Ti O O Sr O Ti O O Sr O Ti O O Sr O Ti O O Sr O Ti O O Sr O Ti O O Sr O Ti O O Sr O Ti O O Sr O Ti O O Sr O Ti O O Sr O Ti O O Sr O Ti O O Sr O Ti O O Sr O Ti O O Sr O Ti O O Sr O Ti O O Sr O Ti O O Sr O Ti O O Sr O Ti O O Sr O Ti O O Sr O Ti O O Sr O Ti O O Sr O Ti O O Sr O Ti O O Fe Nb Sb Nb Sb Fe Fe Nb Sb Nb Sb Fe Fe Nb Sb Nb Sb Fe Fe Nb Sb Nb Sb Fe Fe Nb Sb Nb Sb Fe Fe Nb Sb Nb Sb Fe Fe Nb Sb Nb Sb Fe Fe Nb Sb Nb Sb Fe Fe Nb Sb Nb Sb Fe Fe Nb Sb Nb Sb Fe Fe Nb Sb Nb Sb Fe Fe Nb Sb Nb Sb Fe Fe Nb Sb Nb Sb Fe Fe Nb Sb Nb Sb Fe Fe Nb Sb Nb Sb Fe Fe Nb Sb Nb Sb Fe", "substrate_atoms": 125, "positions_from_the_learned_potential_A": [[-3.9, 3.9, 7.4], [-1.95, 5.85, 7.19], [-1.95, 5.85, 9.09], [-3.9, 5.85, 9.14], [-1.95, 3.9, 9.13], [-3.9, 3.9, 11.14], [-1.95, 5.85, 11.1], [-1.95, 5.85, 13.04], [-3.9, 5.85, 13.04], [-1.95, 3.9, 13.04], [-3.9, 3.9, 14.99], [-1.95, 5.85, 14.99], [-1.95, 5.85, 16.94], [-3.9, 5.85, 16.94], [-1.95, 3.9, 16.94], [-3.9, 3.9, 18.89], [-1.95, 5.85, 18.89], [-1.94, 5.85, 20.79], [-3.89, 5.86, 20.88], [-1.95, 3.9, 20.79], [-3.86, 3.95, 22.69], [-1.72, 5.78, 22.74], [-2.07, 5.89, 24.58], [-3.88, 5.88, 24.45], [-1.95, 3.9, 24.53], [-3.9, 7.81, 7.4], [-1.95, 9.75, 7.19], [-1.95, 9.76, 9.09], [-3.9, 9.75, 9.14], [-1.95, 7.8, 9.13], [-3.9, 7.8, 11.14], [-1.95, 9.75, 11.1], [-1.95, 9.76, 13.04], [-3.9, 9.76, 13.04], [-1.95, 7.8, 13.04], [-3.9, 7.8, 14.99], [-1.95, 9.76, 14.99], [-1.95, 9.76, 16.94], [-3.9, 9.76, 16.94], [-1.95, 7.8, 16.94], [-3.9, 7.8, 18.89], [-1.95, 9.76, 18.89], [-1.93, 9.77, 20.81], [-3.9, 9.76, 20.95], [-1.97, 7.83, 20.91], [-3.95, 7.84, 22.76], [-1.74, 10.01, 22.89], [-1.86, 9.6, 24.76], [-3.9, 9.75, 24.48], [-1.88, 7.81, 24.42], [-7.8, 3.9, 7.4], [-5.86, 5.85, 7.19], [-5.85, 5.85, 9.09], [-0.0, 1.95, 9.14], [-5.85, 3.9, 9.13], [-7.8, 3.9, 11.14], [-5.85, 5.85, 11.1], [-5.85, 5.85, 13.04], [0.0, 1.95, 13.04], [-5.85, 3.9, 13.04], [0.0, 0.0, 14.99], [-5.85, 5.85, 14.99], [-5.85, 5.85, 16.94], [0.0, 1.95, 16.94], [-5.85, 3.9, 16.94], [0.0, 0.0, 18.89], [-5.85, 5.85, 18.89], [-5.86, 5.85, 20.8], [-0.01, 1.95, 20.88], [-5.85, 3.92, 20.81], [-3.85, 11.67, 22.76], [-5.86, 5.86, 22.85], [-5.85, 5.85, 24.75], [-0.02, 1.92, 24.46], [-5.96, 4.05, 25.34], [0.0, 3.9, 7.4], [1.95, 5.85, 7.19], [1.95, 5.85, 9.09], [-0.0, 5.85, 9.14], [-5.85, 7.8, 9.13], [0.0, 3.9, 11.14], [1.95, 5.85, 11.1], [1.95, 5.85, 13.04], [0.0, 5.85, 13.04], [1.95, 3.9, 13.04], [0.0, 3.9, 14.99], [1.95, 5.85, 14.99], [1.95, 5.85, 16.94], [0.0, 5.85, 16.94], [1.95, 3.9, 16.94], [0.0, 3.9, 18.89], [1.95, 5.85, 18.89], [1.93, 5.83, 20.81], [0.02, 5.88, 20.75], [-5.85, 7.79, 20.81], [-0.04, 3.85, 22.69], [1.74, 5.61, 22.89], [1.86, 6.01, 24.76], [-0.06, 5.89, 25.29], [-5.73, 7.66, 25.34], [0.0, 7.81, 7.4], [-1.95, 1.95, 7.19], [-1.95, 1.95, 9.09], [-0.0, 9.75, 9.14], [1.95, 7.8, 9.13], [0.0, 7.8, 11.14], [-1.95, 1.95, 11.1], [-1.95, 1.95, 13.04], [-3.9, 1.95, 13.04], [1.95, 7.8, 13.04], [0.0, 7.8, 14.99], [-1.95, 1.95, 14.99], [-1.95, 1.95, 16.94], [-3.9, 1.95, 16.94], [1.95, 7.8, 16.94], [0.0, 7.8, 18.89], [-1.95, 1.95, 18.89], [-1.96, 1.94, 20.79], [-0.01, 9.73, 20.75], [1.97, 7.78, 20.91], [0.0, 7.8, 22.67], [-2.18, 2.03, 22.74], [-1.83, 1.92, 24.59], [0.07, 9.72, 25.29], [1.89, 7.8, 24.42], [-5.85, 5.86, 48.81], [-1.75, 8.68, 47.59], [-4.79, 7.99, 47.88], [1.75, 6.94, 47.6], [-1.07, 5.68, 47.88], [0.97, 4.88, 46.25], [-2.93, 6.83, 46.25], [-6.83, 3.9, 44.86], [1.94, 6.84, 44.79], [-4.87, 7.82, 44.86], [-1.94, 8.78, 44.79], [-5.85, 5.85, 43.37], [-3.9, 9.75, 43.37], [-0.0, 2.93, 41.92], [-4.88, 7.8, 41.92], [1.95, 6.83, 41.92], [-0.98, 5.85, 41.92], [0.97, 4.88, 40.47], [-2.93, 6.83, 40.47], [-0.98, 5.85, 39.02], [1.95, 6.83, 39.02], [-4.88, 7.8, 39.02], [-0.0, 2.92, 39.02], [-5.85, 5.85, 37.57], [-3.9, 9.75, 37.57], [-1.95, 8.78, 36.12], [-4.88, 7.8, 36.12], [1.95, 6.83, 36.12], [-6.83, 3.9, 36.12], [0.97, 4.88, 34.67], [-2.93, 6.83, 34.67], [-0.98, 5.85, 33.22], [1.95, 6.83, 33.22], [-4.88, 7.8, 33.22], [-0.0, 2.92, 33.22], [-5.85, 5.85, 31.77], [-3.9, 9.75, 31.77], [-0.02, 2.9, 30.34], [-4.9, 7.8, 30.28], [-3.89, 4.91, 30.34], [-0.96, 5.84, 30.28], [0.98, 4.84, 28.8], [-2.91, 6.84, 29.0], [-0.73, 5.68, 27.28], [1.99, 6.99, 27.52], [-4.98, 7.93, 27.26], [-1.98, 8.63, 27.52], [-3.9, 9.76, 26.31], [0.01, 7.81, 48.81], [0.2, 2.83, 47.59], [-2.84, 2.14, 47.88], [-4.11, 4.99, 47.6], [-6.92, 3.73, 47.88], [-4.88, 2.93, 46.25], [-0.97, 0.98, 46.25], [-0.98, 5.85, 44.86], [-3.91, 4.88, 44.79], [-2.92, 1.96, 44.86], [0.01, 2.93, 44.79], [-0.0, 7.8, 43.37], [-1.95, 3.9, 43.37], [-1.95, 8.78, 41.92], [-2.93, 1.95, 41.92], [-3.9, 4.88, 41.92], [-6.83, 3.9, 41.92], [-4.88, 2.93, 40.47], [-0.98, 0.98, 40.47], [-6.83, 3.9, 39.02], [-3.9, 4.88, 39.02], [-2.93, 1.95, 39.02], [-1.95, 8.78, 39.02], [-0.0, 7.8, 37.57], [-1.95, 3.9, 37.57], [-0.0, 2.93, 36.12], [-2.93, 1.95, 36.12], [-3.9, 4.88, 36.12], [-0.98, 5.85, 36.12], [-4.88, 2.93, 34.67], [-0.98, 0.98, 34.67], [-6.83, 3.9, 33.22], [-3.9, 4.88, 33.22], [-2.93, 1.95, 33.22], [-1.95, 8.78, 33.22], [-0.0, 7.8, 31.77], [-1.95, 3.9, 31.77], [-1.97, 8.78, 30.37], [-2.95, 1.96, 30.28], [1.96, 6.84, 30.37], [-6.82, 3.91, 30.28], [-4.89, 2.98, 28.79], [-0.98, 0.98, 28.99], [-6.72, 3.79, 27.26], [-3.86, 5.08, 27.45], [-3.17, 2.14, 27.27], [-0.03, 2.73, 27.45], [-1.95, 3.91, 26.35]], "relaxed_positions_A": [[-3.9, 3.9, 7.4], [-1.95, 5.85, 7.19], [-1.95, 5.85, 9.09], [-3.9, 5.85, 9.14], [-1.95, 3.9, 9.13], [-3.9, 3.9, 11.14], [-1.95, 5.85, 11.1], [-1.95, 5.85, 13.04], [-3.9, 5.85, 13.04], [-1.95, 3.9, 13.04], [-3.9, 3.9, 14.99], [-1.95, 5.85, 14.99], [-1.95, 5.85, 16.94], [-3.9, 5.85, 16.94], [-1.95, 3.9, 16.94], [-3.9, 3.9, 18.89], [-1.95, 5.85, 18.89], [-1.94, 5.86, 20.81], [-3.89, 5.86, 20.88], [-1.95, 3.9, 20.79], [-3.86, 3.96, 22.72], [-1.72, 5.79, 22.72], [-2.06, 5.91, 24.57], [-3.9, 5.87, 24.46], [-1.95, 3.9, 24.46], [-3.9, 7.81, 7.4], [-1.95, 9.75, 7.19], [-1.95, 9.76, 9.09], [-3.9, 9.75, 9.14], [-1.95, 7.8, 9.13], [-3.9, 7.8, 11.14], [-1.95, 9.75, 11.1], [-1.95, 9.76, 13.04], [-3.9, 9.76, 13.04], [-1.95, 7.8, 13.04], [-3.9, 7.8, 14.99], [-1.95, 9.76, 14.99], [-1.95, 9.76, 16.94], [-3.9, 9.76, 16.94], [-1.95, 7.8, 16.94], [-3.9, 7.8, 18.89], [-1.95, 9.76, 18.89], [-1.93, 9.77, 20.85], [-3.9, 9.76, 20.95], [-1.97, 7.84, 20.9], [-3.98, 7.84, 22.8], [-1.72, 9.98, 22.86], [-1.85, 9.65, 24.78], [-3.9, 9.76, 24.47], [-1.92, 7.83, 24.42], [-7.8, 3.9, 7.4], [-5.86, 5.85, 7.19], [-5.85, 5.85, 9.09], [-0.0, 1.95, 9.14], [-5.85, 3.9, 9.13], [-7.8, 3.9, 11.14], [-5.85, 5.85, 11.1], [-5.85, 5.85, 13.04], [0.0, 1.95, 13.04], [-5.85, 3.9, 13.04], [0.0, 0.0, 14.99], [-5.85, 5.85, 14.99], [-5.85, 5.85, 16.94], [0.0, 1.95, 16.94], [-5.85, 3.9, 16.94], [0.0, 0.0, 18.89], [-5.85, 5.85, 18.89], [-5.85, 5.85, 20.84], [-0.02, 1.95, 20.88], [-5.85, 3.92, 20.8], [-3.83, 11.67, 22.8], [-5.85, 5.85, 22.85], [-5.85, 5.85, 24.84], [-0.0, 1.94, 24.46], [-5.97, 3.96, 25.27], [0.0, 3.9, 7.4], [1.95, 5.85, 7.19], [1.95, 5.85, 9.09], [-0.0, 5.85, 9.14], [-5.85, 7.8, 9.13], [0.0, 3.9, 11.14], [1.95, 5.85, 11.1], [1.95, 5.85, 13.04], [0.0, 5.85, 13.04], [1.95, 3.9, 13.04], [0.0, 3.9, 14.99], [1.95, 5.85, 14.99], [1.95, 5.85, 16.94], [0.0, 5.85, 16.94], [1.95, 3.9, 16.94], [0.0, 3.9, 18.89], [1.95, 5.85, 18.89], [1.93, 5.84, 20.85], [0.01, 5.88, 20.73], [-5.86, 7.78, 20.81], [-0.04, 3.84, 22.72], [1.72, 5.63, 22.86], [1.85, 5.96, 24.78], [-0.13, 5.86, 25.23], [-5.73, 7.75, 25.26], [0.0, 7.81, 7.4], [-1.95, 1.95, 7.19], [-1.95, 1.95, 9.09], [-0.0, 9.75, 9.14], [1.95, 7.8, 9.13], [0.0, 7.8, 11.14], [-1.95, 1.95, 11.1], [-1.95, 1.95, 13.04], [-3.9, 1.95, 13.04], [1.95, 7.8, 13.04], [0.0, 7.8, 14.99], [-1.95, 1.95, 14.99], [-1.95, 1.95, 16.94], [-3.9, 1.95, 16.94], [1.95, 7.8, 16.94], [0.0, 7.8, 18.89], [-1.95, 1.95, 18.89], [-1.96, 1.95, 20.81], [-0.01, 9.73, 20.73], [1.97, 7.77, 20.9], [0.0, 7.8, 22.7], [-2.18, 2.01, 22.72], [-1.84, 1.89, 24.57], [0.13, 9.74, 25.23], [1.92, 7.78, 24.43], [-5.84, 5.86, 48.79], [-1.75, 8.68, 47.57], [-4.79, 7.99, 47.86], [1.75, 6.94, 47.58], [-1.06, 5.68, 47.86], [0.98, 4.88, 46.23], [-2.92, 6.84, 46.23], [-6.83, 3.9, 44.84], [1.95, 6.84, 44.77], [-4.87, 7.82, 44.84], [-1.94, 8.78, 44.77], [-5.85, 5.85, 43.35], [-3.9, 9.76, 43.35], [0.0, 2.93, 41.9], [-4.88, 7.8, 41.9], [1.95, 6.83, 41.9], [-0.97, 5.85, 41.9], [0.98, 4.88, 40.45], [-2.92, 6.83, 40.45], [-0.97, 5.86, 39.0], [1.95, 6.83, 39.0], [-4.88, 7.81, 39.0], [0.0, 2.93, 39.0], [-5.85, 5.85, 37.55], [-3.9, 9.76, 37.55], [-1.95, 8.78, 36.11], [-4.88, 7.8, 36.11], [1.95, 6.83, 36.11], [-6.83, 3.9, 36.11], [0.98, 4.88, 34.66], [-2.92, 6.83, 34.66], [-0.97, 5.86, 33.21], [1.95, 6.83, 33.21], [-4.88, 7.81, 33.21], [0.0, 2.93, 33.21], [-5.85, 5.85, 31.76], [-3.9, 9.76, 31.76], [-0.02, 2.89, 30.33], [-4.89, 7.8, 30.28], [-3.88, 4.91, 30.33], [-0.94, 5.84, 30.28], [0.99, 4.82, 28.77], [-2.91, 6.83, 28.97], [-0.77, 5.67, 27.27], [1.96, 6.97, 27.53], [-5.0, 7.95, 27.26], [-1.96, 8.64, 27.53], [-3.9, 9.75, 26.28], [0.01, 7.81, 48.79], [0.2, 2.83, 47.57], [-2.84, 2.14, 47.86], [-4.1, 4.99, 47.58], [-6.92, 3.73, 47.86], [-4.88, 2.93, 46.23], [-0.97, 0.98, 46.23], [-0.98, 5.85, 44.84], [-3.91, 4.89, 44.77], [-2.92, 1.97, 44.84], [0.01, 2.93, 44.77], [0.0, 7.81, 43.35], [-1.95, 3.9, 43.35], [-1.95, 8.78, 41.9], [-2.93, 1.95, 41.9], [-3.9, 4.88, 41.9], [-6.83, 3.9, 41.9], [-4.88, 2.93, 40.45], [-0.97, 0.98, 40.45], [-6.83, 3.9, 39.0], [-3.9, 4.88, 39.0], [-2.92, 1.95, 39.0], [-1.95, 8.78, 39.0], [0.0, 7.81, 37.55], [-1.95, 3.9, 37.55], [0.0, 2.93, 36.11], [-2.93, 1.95, 36.11], [-3.9, 4.88, 36.11], [-0.97, 5.85, 36.11], [-4.88, 2.93, 34.66], [-0.97, 0.98, 34.66], [-6.83, 3.9, 33.21], [-3.9, 4.88, 33.21], [-2.92, 1.95, 33.21], [-1.95, 8.78, 33.21], [0.0, 7.81, 31.76], [-1.95, 3.9, 31.76], [-1.97, 8.77, 30.36], [-2.95, 1.96, 30.28], [1.97, 6.84, 30.36], [-6.81, 3.91, 30.28], [-4.89, 2.98, 28.76], [-0.99, 0.98, 28.97], [-6.71, 3.75, 27.26], [-3.86, 5.08, 27.46], [-3.12, 2.14, 27.26], [-0.03, 2.73, 27.46], [-1.95, 3.9, 26.28]], "largest_force_eV_per_A": 0.036}, "notes_on_the_results": {"warnings": ["The slab of SrTiO₃ carries a field, by which its levels are put 0.15 eV lower at the interface than in its middle. The values are less sure for that.", "The slab of NbFeSb carries a field, by which its levels are put 0.14 eV higher at the interface than in its middle. The values are less sure for that.", "Alone, the slab of NbFeSb has states deep in its gap, as a face that isn't fully reconstructed does. Its bare levels, the dipole and the work may therefore be far from a real surface's, and so may the line-up where the crystals hardly bond.", "The joined cell has next to no gap in r²SCAN, so the offsets depend on how the states there are filled."]}, "run_times": ["structure search with the learned potential PET-MAD and D3 (221 atoms): 449 s on 16 vCPUs (Intel Xeon).", "r²SCAN+rVV10 potentials and edges of a bulk crystal in our DFT code, 2 runs (3 to 5 atoms): 3 to 4 s each on 16 vCPUs (AMD EPYC).", "HSE06 band edges of a bulk crystal in our DFT code, 2 runs (3 to 5 atoms): 5 to 11 s each on 16 vCPUs (AMD EPYC, Intel Xeon).", "r²SCAN+rVV10 relaxation of a slab in our DFT code, 5 runs (96 to 221 atoms): 87 to 1,253 s each on 16 vCPUs (Intel Xeon).", "r²SCAN+rVV10 single point of a slab in our DFT code, 2 runs (221 atoms): 561 to 679 s each on 60 vCPUs (Intel Xeon).", "r²SCAN+rVV10 single point of a slab in our DFT code, 3 runs (96 to 125 atoms): 81 to 232 s each on 16 vCPUs (AMD EPYC, Intel Xeon)."]}